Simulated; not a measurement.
{"formula": "K2EuSi4O10", "space_group": "P-1", "property": "altermagnetism and spin splitting", "method": {"name": "r²SCAN", "program": "dft", "known_error": "Its classing of a given order agreed with a second analysis for all 137 antiferromagnets in our tests, so it is as sure as the calculated order and structure."}, "notes": ["These values belong to the calculated collinear order, which may well not be the real one, and another order would have others.", "The remaining notes are on the crystal's structure and ground state.", "r²SCAN can make the volume of a compound of divalent Eu 5% too small.", "r²SCAN puts europium's filled 4f states too high, so the real gap may be much wider than r²SCAN's.", "r²SCAN can choose the wrong magnetic order, or give one to a crystal that really has none."], "caution": "The crystal's structure or ground state is in some doubt; see the notes after the results.", "values": {"is_altermagnet": false, "largest_spin_moment_within_a_sphere_μB": 6.64}, "structure": {"cell": {"a": 7.097, "b": 8.611, "c": 10.418, "alpha": 104.72, "beta": 99.82, "gamma": 114.15}, "sites": [["K", "2i", 0.1543, 0.3269, 0.0037], ["K", "2i", 0.1988, 0.6761, 0.4273], ["Eu", "2i", 0.2665, 0.2164, 0.5985], ["Si", "2i", 0.1245, 0.8804, 0.7404], ["Si", "2i", 0.2828, 0.6241, 0.8179], ["Si", "2i", 0.3132, 0.1466, 0.2486], ["Si", "2i", 0.4007, 0.8184, 0.1394], ["O", "2i", 0.0716, 0.1324, 0.192], ["O", "2i", 0.0848, 0.9051, 0.5934], ["O", "2i", 0.1441, 0.6927, 0.723], ["O", "2i", 0.1787, 0.4097, 0.7536], ["O", "2i", 0.265, 0.686, 0.9755], ["O", "2i", 0.2763, 0.9393, 0.177], ["O", "2i", 0.3502, 0.0498, 0.8556], ["O", "2i", 0.4146, 0.2283, 0.4124], ["O", "2i", 0.3952, 0.6993, 0.2332], ["O", "2i", 0.4606, 0.2717, 0.1715]], "relaxed_in": "r²SCAN", "starting_structure": "a guess, made by putting other elements into another crystal's structure, and relaxing or resizing it with learned potentials"}, "ground_state": {"method": "r²SCAN", "program": "dft", "energy_above_hull_meV_per_atom": 0, "magnetic_order": "antiferromagnetic", "kind_of_order_is_decided_in_this_method": false}, "notes_on_the_results": {"notes": ["In the calculated order, spins are parallel out to 3.79 Å, and opposed in all of the Eu–Eu pairs at 5.76 Å and in all at 6.13 Å. The real crystal's pattern can be another.", "It isn't an altermagnet, since a translation takes one spin's atoms to the other's, which makes the two spins' bands the same at every k-point. None of the orders that were searched is one.", "The remaining notes are on the crystal's structure and ground state.", "The magnetic order is undecided, since the lowest states are too close to rank with confidence."]}}